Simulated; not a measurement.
{"material": "F-43m CdS(110) on R-3m Ba₃P₂O₈(01-15)", "family": "junctions of semiconductors and insulators", "design": {"substrate": "Ba3P2O8", "film": "CdS F-43m", "fit": 1}, "method": "One abrupt interface between two stoichiometric slabs in vacuum, at 0 K, with the film strained to the substrate. Indices are on the axes of each space group's standard setting. Each crystal was relaxed beforehand in r²SCAN+rVV10 in VASP. The learned potential PET-MAD ranked its faces and endings, and with D3 chose the arrangement, and but for magnetic metals and some other magnets set the film's thinning and inner displacements and each slab's far face, which DFT holds as they are. r²SCAN+rVV10 in our DFT code (PAW, 480 eV, dipole correction) relaxed up to 6 Å on each side of the interface, and the same atoms of each slab alone, for up to three pairs of endings. The values are those of the pair with the highest work of separation less the cost of its two cuts, which is the potential's less what the bare slabs gain in DFT. Band edges are those of the unstrained bulk crystals in HSE06, plus any spin–orbit shift from r²SCAN in VASP, lined up by the atoms' potentials in each slab's middle, and followed to the interface along any field there.", "check_against_measurements": {"summary": "The valence offsets were compared with published measurements on 103 pairs, whatever face was measured, and the conduction offsets on 40, many of them derived from measured gaps. They were 0.91 and 0.93 eV off (root mean square). Half of the valence offsets were within 0.38 eV, but 19 missed by over 1 eV, and the worst by 3.9 eV. Sorted afterwards, those with a face that is said to be made neutral by a partly filled plane, or with a warning of a field, did no better than predicting no change, and those with a gap of over 6 eV were about 1.2 eV off. The work and the dipole are unchecked. About a fifth of the library was added after this comparison: most of its magnets, ordered alloys and semimetals, every crystal of over 24 atoms, and those with Pr, Nd or a noble gas.", "properties": {"valence offset": {"bar": "missed, with a mean error in a change of 0.92 eV, against a bar of 0.35 and 1.76 for predicting no change", "least_change_taken_as_resolved": "0.95 eV"}, "conduction offset": {"bar": "missed, with a mean error in a change of 0.70 eV, against a bar of 0.35 and 1.42 for predicting no change", "least_change_taken_as_resolved": "0.95 eV"}}}, "known_limit": "Our DFT code often warns that a k-mesh, which is shifted off Γ, lacks the crystal's symmetry. For 107 bulk crystals with that warning, the HSE06 gaps were within 0.1 eV of VASP's. Its effect on the slabs is untested.", "warnings": ["Nothing tests how far the two crystals would react in time, or whether this interface could be grown. Other faces, endings or oxygen contents can give very different values."], "caution": "Some of these results are doubtful; see the notes after them.", "substrate": {"formula": "Ba3P2O8", "space_group": "R-3m", "lattice_lengths_A": [5.575, 5.575, 20.902], "face": "(01-15)", "cells_in_the_ending": 1, "outer_planes_before_relaxing": "O₃, O at 0.6 Å, Ba₃P₂ at 1.0 Å, O at 1.5 Å", "on_the_relaxed_bare_face": "each element's outermost atom lies at a depth of 0.0 Å for O, 0.9 Å for Ba and 0.9 Å for P", "hse06_gap_eV": 7.06, "r2scan_rvv10_gap_without_spin_orbit_coupling_eV": 5.98, "spin_orbit_coupling_included": true, "bare_ionisation_energy_eV": 7.41, "bare_electron_affinity_eV": 0.35}, "film": {"formula": "CdS", "space_group": "F-43m", "lattice_lengths_A": [5.862, 5.862, 5.862], "face": "(110)", "cells_in_the_ending": 1, "outer_planes_before_relaxing": "CdS, CdS at 2.1 Å", "on_the_relaxed_bare_face": "each element's outermost atom lies at a depth of 0.0 Å for S and 0.6 Å for Cd", "note": "The lattice lengths are the unstrained crystal's, and the bare levels the strained film's.", "hse06_gap_eV": 2.11, "r2scan_rvv10_gap_without_spin_orbit_coupling_eV": 1.5, "spin_orbit_coupling_included": true, "bare_ionisation_energy_eV": 6.63, "bare_electron_affinity_eV": 4.52}, "fit": "5 cells of CdS(110) on 2 of Ba₃P₂O₈(01-15), with [001] along [2-1-10], in 118.7 Å² and 266 atoms; the film is strained by +2.7% and −4.9% in the plane and +1.9% along its normal", "values": {"valence_offset_eV": 1.74, "conduction_offset_eV": -3.21, "work_of_separation_J_per_m2": 0.55, "shortest_distance_across_A": 2.27, "interface_dipole_eV": 0.96, "alignment": "straddling (type I), with the lower conduction edge in CdS and the higher valence edge in CdS"}, "standard_errors": {}, "definitions": {"valence_offset_eV": "The film's valence edge less the substrate's.", "conduction_offset_eV": "The film's conduction edge less the substrate's.", "work_of_separation_J_per_m2": "The energy to part the interface into two relaxed slabs, with the film still strained.", "shortest_distance_across_A": "The shortest distance between an atom of the substrate and one of the film.", "interface_dipole_eV": "How far joining raises the film's levels against the substrate's, from where a common vacuum level puts them."}, "search": ["the learned potential PET-MAD, with D3's dispersion, relaxed 32 placings, and has a work of separation of 0.57 J/m² for this one", "Ba₃P₂O₈ ends, before relaxing and in one cell of its face, in O₃, O at 0.6 Å, Ba₃P₂ at 1.0 Å, O at 1.5 Å", "CdS ends, before relaxing and in one cell of its face, in CdS, CdS at 2.1 Å"], "other_endings": [], "bonding": "shortest distance across 2.27 Å (Cd–O, the film's atom first); contacts within 1.17 times their covalent radii and 0.7 Å of both atoms' shortest: Cd–O 3.4 per nm² at 2.27–2.38 Å, S–Ba 5.1 per nm² at 3.14–3.59 Å", "structure": {"cell_A": [[5.575, 0.0, 0.0], [0.0, 21.288, 0.0], [0.0, 0.0, 56.0]], "symbols": "O O O O Ba P Ba P Ba O O O O O O O O Ba P Ba P Ba O O O O O O O O Ba P Ba P Ba O O O O O O O O Ba P Ba P Ba O O O O O O O O Ba P Ba P Ba O O O O O O O O Ba P Ba P Ba O O O O O O O O Ba P Ba P Ba O O O O O O O O Ba P Ba P Ba O O O O O O O O Ba P Ba P Ba O O O O O O O O Ba P Ba P Ba O O O O O O O O Ba P Ba P Ba O O O O O O O O Ba P Ba P Ba O O O O Cd S Cd S Cd S Cd S Cd S Cd S Cd S Cd S Cd S Cd S Cd S Cd S Cd S Cd S Cd S Cd S Cd S Cd S Cd S Cd S Cd S Cd S Cd S Cd S Cd S Cd S Cd S Cd S Cd S Cd S Cd S Cd S Cd S Cd S Cd S Cd S Cd S Cd S Cd S Cd S Cd S Cd S Cd S Cd S Cd S Cd S Cd S Cd S Cd S Cd S Cd S Cd S Cd S Cd S Cd S", "substrate_atoms": 156, "positions_from_the_learned_potential_A": [[0.42, 1.7, 7.41], [1.26, 5.2, 7.51], [4.25, 5.09, 7.65], [2.86, 9.87, 8.03], [0.06, 9.55, 8.56], [5.57, 5.35, 8.37], [2.61, 3.12, 8.34], [0.13, 0.71, 8.53], [2.8, 7.08, 8.59], [5.55, 6.86, 8.83], [4.36, 1.03, 9.26], [1.3, 0.86, 9.57], [0.11, 4.44, 9.62], [2.8, 5.55, 10.65], [4.07, 8.72, 10.68], [1.53, 8.73, 10.65], [2.79, 3.06, 11.13], [5.56, 2.57, 11.42], [2.8, 8.92, 11.54], [0.0, 6.67, 11.62], [2.79, 4.49, 11.76], [2.78, 0.22, 11.84], [2.78, 10.37, 12.09], [1.53, 4.66, 12.65], [4.05, 4.66, 12.65], [2.79, 7.92, 12.69], [5.58, 9.11, 13.77], [4.05, 1.72, 13.82], [1.53, 1.72, 13.82], [0.0, 6.66, 14.38], [2.79, 6.19, 14.69], [2.79, 1.93, 14.69], [2.79, 10.34, 14.81], [0.0, 8.11, 14.93], [5.58, 3.84, 14.94], [2.79, 3.37, 15.24], [4.32, 8.31, 15.81], [1.26, 8.31, 15.81], [2.79, 0.92, 15.85], [5.58, 2.12, 16.93], [1.26, 5.37, 16.98], [4.32, 5.37, 16.98], [2.79, 10.31, 17.54], [0.0, 9.84, 17.85], [0.0, 5.58, 17.85], [2.79, 3.34, 17.97], [5.58, 1.11, 18.09], [2.79, 7.49, 18.1], [5.58, 7.02, 18.4], [4.32, 1.32, 18.97], [1.26, 1.32, 18.97], [0.0, 4.57, 19.01], [2.79, 5.77, 20.09], [4.05, 9.02, 20.14], [1.53, 9.02, 20.14], [2.78, 3.31, 20.74], [5.57, 2.85, 20.96], [2.78, 9.2, 21.03], [0.01, 7.0, 21.14], [2.81, 4.77, 21.27], [2.81, 0.47, 21.41], [0.01, 0.02, 21.61], [1.57, 4.97, 22.18], [4.09, 4.97, 22.12], [2.76, 8.15, 22.15], [5.36, 9.33, 23.11], [4.23, 2.08, 23.32], [1.74, 1.89, 23.71], [5.52, 6.93, 23.93], [2.82, 6.62, 24.29], [3.09, 2.27, 24.38], [5.56, 21.05, 24.41], [5.57, 8.43, 24.34], [0.21, 4.09, 24.38], [3.05, 3.75, 24.82], [4.42, 8.7, 25.35], [1.35, 8.7, 24.98], [3.42, 1.3, 25.53], [3.21, 12.34, 7.41], [4.04, 15.84, 7.51], [1.46, 15.74, 7.65], [0.08, 20.52, 8.03], [2.85, 20.19, 8.56], [2.79, 15.99, 8.37], [5.4, 13.76, 8.34], [2.92, 11.36, 8.53], [0.01, 17.73, 8.59], [2.76, 17.51, 8.83], [1.57, 11.67, 9.26], [4.09, 11.5, 9.57], [2.9, 15.09, 9.62], [0.02, 16.19, 10.65], [1.28, 19.36, 10.68], [4.32, 19.38, 10.65], [5.57, 13.71, 11.13], [2.77, 13.21, 11.42], [0.01, 19.57, 11.54], [2.79, 17.31, 11.62], [0.0, 15.13, 11.76], [5.57, 10.86, 11.84], [5.57, 21.02, 12.09], [4.32, 15.3, 12.65], [1.26, 15.3, 12.65], [0.0, 18.56, 12.69], [2.79, 19.75, 13.77], [1.26, 12.37, 13.82], [4.32, 12.37, 13.82], [2.79, 17.3, 14.38], [0.0, 16.83, 14.69], [5.58, 12.57, 14.69], [0.0, 20.98, 14.81], [2.79, 18.75, 14.93], [2.79, 14.49, 14.94], [5.58, 14.02, 15.24], [1.53, 18.95, 15.81], [4.05, 18.95, 15.81], [0.0, 11.57, 15.85], [2.79, 12.76, 16.93], [4.05, 16.02, 16.98], [1.53, 16.02, 16.98], [0.0, 20.95, 17.54], [2.79, 20.48, 17.85], [2.79, 16.22, 17.85], [5.58, 13.99, 17.97], [2.79, 11.76, 18.09], [5.58, 18.14, 18.1], [2.79, 17.67, 18.4], [1.53, 11.96, 18.97], [4.05, 11.96, 18.97], [2.79, 15.22, 19.01], [5.58, 16.41, 20.09], [1.26, 19.67, 20.14], [4.32, 19.67, 20.14], [5.57, 13.93, 20.67], [2.77, 13.52, 20.93], [0.0, 19.87, 21.01], [2.75, 17.61, 21.13], [5.54, 15.38, 21.23], [5.55, 11.14, 21.28], [2.76, 10.63, 21.63], [4.25, 15.59, 22.03], [1.23, 15.54, 22.12], [0.03, 18.85, 22.15], [2.96, 19.86, 23.32], [0.91, 12.5, 23.87], [4.11, 12.79, 23.1], [2.8, 17.38, 23.88], [5.51, 17.15, 24.06], [5.11, 13.1, 24.23], [2.82, 10.65, 24.39], [2.78, 18.84, 24.46], [2.46, 14.75, 24.56], [5.28, 14.6, 24.48], [1.44, 19.01, 25.14], [4.0, 18.94, 25.41], [4.4, 12.57, 25.51], [5.27, 0.9, 47.97], [0.77, 3.03, 48.59], [2.06, 3.02, 46.43], [3.44, 0.9, 46.28], [4.87, 0.89, 44.18], [0.68, 3.01, 44.26], [2.05, 3.0, 42.12], [3.43, 0.88, 42.12], [4.84, 0.88, 40.01], [0.64, 3.01, 40.01], [2.05, 3.0, 37.9], [3.43, 0.88, 37.9], [4.84, 0.88, 35.79], [0.64, 3.01, 35.78], [2.05, 3.0, 33.67], [3.43, 0.88, 33.67], [4.86, 0.85, 31.59], [0.57, 3.02, 31.63], [1.84, 2.97, 29.44], [3.21, 0.92, 29.69], [4.41, 1.17, 27.56], [0.52, 3.02, 27.3], [5.27, 5.16, 47.97], [0.77, 7.28, 48.59], [2.06, 7.28, 46.43], [3.44, 5.15, 46.28], [4.87, 5.14, 44.18], [0.68, 7.27, 44.26], [2.05, 7.26, 42.12], [3.43, 5.13, 42.12], [4.84, 5.13, 40.01], [0.64, 7.26, 40.01], [2.05, 7.26, 37.9], [3.43, 5.13, 37.9], [4.84, 5.13, 35.79], [0.64, 7.26, 35.78], [2.05, 7.26, 33.67], [3.43, 5.13, 33.67], [4.9, 5.19, 31.67], [0.69, 7.31, 31.55], [2.17, 7.35, 29.45], [3.28, 5.08, 29.73], [5.12, 5.12, 28.17], [0.91, 6.93, 27.32], [5.27, 9.41, 47.97], [0.77, 11.54, 48.59], [2.06, 11.54, 46.43], [3.44, 9.41, 46.28], [4.87, 9.4, 44.18], [0.68, 11.53, 44.26], [2.05, 11.52, 42.12], [3.43, 9.39, 42.12], [4.84, 9.39, 40.01], [0.64, 11.52, 40.01], [2.05, 11.52, 37.9], [3.43, 9.39, 37.9], [4.84, 9.39, 35.79], [0.64, 11.52, 35.78], [2.05, 11.52, 33.67], [3.43, 9.39, 33.67], [4.88, 9.44, 31.58], [0.72, 11.55, 31.52], [2.26, 11.47, 29.46], [3.69, 9.35, 29.34], [5.41, 9.23, 27.4], [1.12, 11.4, 27.26], [5.27, 13.67, 47.97], [0.77, 15.8, 48.59], [2.06, 15.8, 46.43], [3.44, 13.67, 46.28], [4.87, 13.66, 44.18], [0.68, 15.79, 44.26], [2.05, 15.78, 42.12], [3.43, 13.65, 42.12], [4.84, 13.65, 40.01], [0.64, 15.78, 40.01], [2.05, 15.78, 37.9], [3.43, 13.65, 37.9], [4.84, 13.65, 35.79], [0.64, 15.78, 35.78], [2.05, 15.78, 33.67], [3.43, 13.65, 33.67], [4.85, 13.67, 31.54], [0.68, 15.78, 31.51], [1.99, 15.79, 29.28], [3.52, 13.7, 29.36], [5.23, 13.44, 27.49], [0.59, 15.88, 27.17], [5.27, 17.93, 47.97], [0.77, 20.06, 48.59], [2.06, 20.05, 46.43], [3.44, 17.93, 46.28], [4.87, 17.92, 44.18], [0.68, 20.05, 44.26], [2.05, 20.04, 42.12], [3.43, 17.91, 42.12], [4.84, 17.91, 40.01], [0.64, 20.04, 40.01], [2.05, 20.04, 37.9], [3.43, 17.91, 37.9], [4.84, 17.91, 35.79], [0.64, 20.04, 35.78], [2.05, 20.04, 33.67], [3.43, 17.91, 33.67], [4.77, 17.86, 31.51], [0.58, 19.98, 31.63], [1.9, 20.06, 29.45], [3.33, 17.95, 29.41], [4.95, 18.23, 27.48], [0.39, 20.47, 27.56]], "relaxed_positions_A": [[0.42, 1.7, 7.41], [1.26, 5.2, 7.51], [4.25, 5.09, 7.65], [2.86, 9.87, 8.03], [0.06, 9.55, 8.56], [5.57, 5.35, 8.37], [2.61, 3.12, 8.34], [0.13, 0.71, 8.53], [2.8, 7.08, 8.59], [5.55, 6.86, 8.83], [4.36, 1.03, 9.26], [1.3, 0.86, 9.57], [0.11, 4.44, 9.62], [2.8, 5.55, 10.65], [4.07, 8.72, 10.68], [1.53, 8.73, 10.65], [2.79, 3.06, 11.13], [5.56, 2.57, 11.42], [2.8, 8.92, 11.54], [0.0, 6.67, 11.62], [2.79, 4.49, 11.76], [2.78, 0.22, 11.84], [2.78, 10.37, 12.09], [1.53, 4.66, 12.65], [4.05, 4.66, 12.65], [2.79, 7.92, 12.69], [5.58, 9.11, 13.77], [4.05, 1.72, 13.82], [1.53, 1.72, 13.82], [0.0, 6.66, 14.38], [2.79, 6.19, 14.69], [2.79, 1.93, 14.69], [2.79, 10.34, 14.81], [0.0, 8.11, 14.93], [5.58, 3.84, 14.94], [2.79, 3.37, 15.24], [4.32, 8.31, 15.81], [1.26, 8.31, 15.81], [2.79, 0.92, 15.85], [5.58, 2.12, 16.93], [1.26, 5.37, 16.98], [4.32, 5.37, 16.98], [2.79, 10.31, 17.54], [0.0, 9.84, 17.85], [0.0, 5.58, 17.85], [2.79, 3.34, 17.97], [5.58, 1.11, 18.09], [2.79, 7.49, 18.1], [5.58, 7.02, 18.4], [4.32, 1.32, 18.97], [1.26, 1.32, 18.97], [0.0, 4.57, 19.01], [2.79, 5.77, 20.09], [4.05, 9.02, 20.14], [1.53, 9.02, 20.14], [2.79, 3.31, 20.73], [5.57, 2.84, 20.97], [2.78, 9.2, 21.03], [0.01, 7.0, 21.15], [2.82, 4.77, 21.27], [2.81, 0.47, 21.41], [0.01, 0.01, 21.61], [1.57, 4.96, 22.17], [4.09, 4.97, 22.11], [2.76, 8.14, 22.15], [5.36, 9.31, 23.11], [4.22, 2.07, 23.31], [1.73, 1.89, 23.71], [5.52, 6.91, 23.93], [2.82, 6.6, 24.3], [3.09, 2.26, 24.37], [5.56, 21.05, 24.4], [5.57, 8.42, 24.34], [0.21, 4.09, 24.37], [3.06, 3.75, 24.82], [4.41, 8.68, 25.34], [1.35, 8.69, 24.98], [3.43, 1.3, 25.52], [3.21, 12.34, 7.41], [4.04, 15.84, 7.51], [1.46, 15.74, 7.65], [0.08, 20.52, 8.03], [2.85, 20.19, 8.56], [2.79, 15.99, 8.37], [5.4, 13.76, 8.34], [2.92, 11.36, 8.53], [0.01, 17.73, 8.59], [2.76, 17.51, 8.83], [1.57, 11.67, 9.26], [4.09, 11.5, 9.57], [2.9, 15.09, 9.62], [0.02, 16.19, 10.65], [1.28, 19.36, 10.68], [4.32, 19.38, 10.65], [5.57, 13.71, 11.13], [2.77, 13.21, 11.42], [0.01, 19.57, 11.54], [2.79, 17.31, 11.62], [0.0, 15.13, 11.76], [5.57, 10.86, 11.84], [5.57, 21.02, 12.09], [4.32, 15.3, 12.65], [1.26, 15.3, 12.65], [0.0, 18.56, 12.69], [2.79, 19.75, 13.77], [1.26, 12.37, 13.82], [4.32, 12.37, 13.82], [2.79, 17.3, 14.38], [0.0, 16.83, 14.69], [5.58, 12.57, 14.69], [0.0, 20.98, 14.81], [2.79, 18.75, 14.93], [2.79, 14.49, 14.94], [5.58, 14.02, 15.24], [1.53, 18.95, 15.81], [4.05, 18.95, 15.81], [0.0, 11.57, 15.85], [2.79, 12.76, 16.93], [4.05, 16.02, 16.98], [1.53, 16.02, 16.98], [0.0, 20.95, 17.54], [2.79, 20.48, 17.85], [2.79, 16.22, 17.85], [5.58, 13.99, 17.97], [2.79, 11.76, 18.09], [5.58, 18.14, 18.1], [2.79, 17.67, 18.4], [1.53, 11.96, 18.97], [4.05, 11.96, 18.97], [2.79, 15.22, 19.01], [5.58, 16.41, 20.09], [1.26, 19.67, 20.14], [4.32, 19.67, 20.14], [5.57, 13.93, 20.66], [2.77, 13.51, 20.94], [0.0, 19.87, 21.01], [2.76, 17.61, 21.14], [5.54, 15.38, 21.23], [5.55, 11.14, 21.29], [2.76, 10.63, 21.63], [4.25, 15.58, 22.04], [1.22, 15.54, 22.12], [0.03, 18.85, 22.15], [2.95, 19.86, 23.32], [0.92, 12.49, 23.86], [4.11, 12.77, 23.09], [2.8, 17.37, 23.88], [5.51, 17.14, 24.07], [5.12, 13.09, 24.23], [2.83, 10.64, 24.38], [2.77, 18.83, 24.46], [2.46, 14.74, 24.57], [5.29, 14.59, 24.47], [1.43, 19.0, 25.13], [4.0, 18.94, 25.41], [4.4, 12.56, 25.5], [5.26, 0.91, 47.98], [0.77, 3.04, 48.6], [2.05, 3.03, 46.44], [3.43, 0.9, 46.29], [4.87, 0.89, 44.19], [0.67, 3.02, 44.27], [2.04, 3.01, 42.13], [3.42, 0.89, 42.13], [4.83, 0.88, 40.02], [0.63, 3.01, 40.02], [2.04, 3.01, 37.91], [3.42, 0.89, 37.91], [4.83, 0.88, 35.8], [0.63, 3.01, 35.79], [2.04, 3.01, 33.68], [3.42, 0.89, 33.68], [4.85, 0.85, 31.61], [0.57, 3.02, 31.64], [1.84, 2.97, 29.45], [3.21, 0.93, 29.7], [4.41, 1.15, 27.56], [0.53, 3.02, 27.3], [5.26, 5.17, 47.98], [0.77, 7.29, 48.6], [2.05, 7.29, 46.44], [3.43, 5.16, 46.29], [4.87, 5.15, 44.19], [0.67, 7.28, 44.27], [2.04, 7.27, 42.13], [3.42, 5.14, 42.13], [4.83, 5.14, 40.02], [0.63, 7.27, 40.02], [2.04, 7.27, 37.91], [3.42, 5.14, 37.91], [4.83, 5.14, 35.8], [0.63, 7.27, 35.79], [2.04, 7.27, 33.68], [3.42, 5.14, 33.68], [4.89, 5.19, 31.68], [0.68, 7.31, 31.56], [2.17, 7.36, 29.49], [3.28, 5.08, 29.72], [5.12, 5.12, 28.16], [0.93, 6.93, 27.33], [5.26, 9.42, 47.98], [0.77, 11.55, 48.6], [2.05, 11.55, 46.44], [3.43, 9.42, 46.29], [4.87, 9.41, 44.19], [0.67, 11.54, 44.27], [2.04, 11.53, 42.13], [3.42, 9.4, 42.13], [4.83, 9.4, 40.02], [0.63, 11.53, 40.02], [2.04, 11.53, 37.91], [3.42, 9.4, 37.91], [4.83, 9.4, 35.8], [0.63, 11.53, 35.79], [2.04, 11.53, 33.68], [3.42, 9.4, 33.68], [4.87, 9.44, 31.6], [0.71, 11.56, 31.52], [2.25, 11.48, 29.47], [3.69, 9.35, 29.34], [5.41, 9.23, 27.4], [1.11, 11.4, 27.25], [5.26, 13.68, 47.98], [0.77, 15.81, 48.6], [2.05, 15.81, 46.44], [3.43, 13.68, 46.29], [4.87, 13.67, 44.19], [0.67, 15.8, 44.27], [2.04, 15.79, 42.13], [3.42, 13.66, 42.13], [4.83, 13.66, 40.02], [0.63, 15.79, 40.02], [2.04, 15.79, 37.91], [3.42, 13.66, 37.91], [4.83, 13.66, 35.8], [0.63, 15.79, 35.79], [2.04, 15.79, 33.68], [3.42, 13.66, 33.68], [4.84, 13.68, 31.55], [0.68, 15.79, 31.51], [1.99, 15.8, 29.3], [3.52, 13.7, 29.35], [5.23, 13.45, 27.49], [0.6, 15.88, 27.17], [5.26, 17.94, 47.98], [0.77, 20.07, 48.6], [2.05, 20.06, 46.44], [3.43, 17.93, 46.29], [4.87, 17.92, 44.19], [0.67, 20.05, 44.27], [2.04, 20.04, 42.13], [3.42, 17.92, 42.13], [4.83, 17.92, 40.02], [0.63, 20.04, 40.02], [2.04, 20.04, 37.91], [3.42, 17.92, 37.91], [4.83, 17.92, 35.8], [0.63, 20.04, 35.79], [2.04, 20.04, 33.68], [3.42, 17.92, 33.68], [4.76, 17.86, 31.53], [0.57, 19.98, 31.64], [1.91, 20.06, 29.48], [3.34, 17.95, 29.41], [4.95, 18.24, 27.48], [0.42, 20.48, 27.54]], "largest_force_eV_per_A": 0.051}, "notes_on_the_results": {"warnings": ["The joined cell has rearranged, moving an atom of O in Ba₃P₂O₈ by 1.4 Å, and another search could end elsewhere."]}, "run_times": ["structure search with the learned potential PET-MAD and D3 (266 atoms): 1,138 s on 16 vCPUs (AMD EPYC).", "r²SCAN+rVV10 potentials and edges of a bulk crystal in our DFT code, 2 runs (2 to 13 atoms): 5 to 13 s each on 16 vCPUs (AMD EPYC, Intel Xeon).", "HSE06 band edges of a bulk crystal in our DFT code, 2 runs (2 to 13 atoms): 7 to 21 s each on 16 vCPUs (Intel Xeon).", "r²SCAN+rVV10 relaxation of a slab in our DFT code (266 atoms): 763 s on 60 vCPUs (AMD EPYC).", "r²SCAN+rVV10 single point of a slab in our DFT code (266 atoms): 289 s on 60 vCPUs (AMD EPYC).", "r²SCAN+rVV10 relaxation of a slab in our DFT code, 2 runs (110 to 156 atoms): 137 to 222 s each on 16 vCPUs (AMD EPYC).", "r²SCAN+rVV10 single point of a slab in our DFT code, 2 runs (110 to 156 atoms): 132 to 231 s each on 16 vCPUs (AMD EPYC)."]}